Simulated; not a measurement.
{"material": "P-6m2 ZrTe(10-10) on F-43m CdTe(110)", "family": "metals on semiconductors and insulators", "design": {"substrate": "CdTe", "film": "ZrTe", "fit": 1}, "method": "One abrupt interface between two stoichiometric slabs in vacuum, at 0 K, with the film strained to the substrate. Indices are on the axes of each space group's standard setting. Each crystal was relaxed beforehand in r²SCAN+rVV10 in VASP. The learned potential PET-MAD ranked its faces and endings, and with D3 chose the arrangement, and but for magnetic metals and some other magnets set the film's thinning and inner displacements and each slab's far face, which DFT holds as they are. r²SCAN+rVV10 in our DFT code (PAW, 480 eV, dipole correction) relaxed up to 6 Å on each side of the interface, and the same atoms of each slab alone, for up to three pairs of endings. The values are those of the pair with the highest work of separation less the cost of its two cuts, which is the potential's less what the bare slabs gain in DFT. Band edges are those of the unstrained bulk crystals in HSE06, plus any spin–orbit shift from r²SCAN in VASP, lined up by the atoms' potentials in each slab's middle, and followed to the interface along any field there.", "check_against_measurements": {"summary": "The barriers were compared with published measurements on 249 pairs, whatever face was measured and with a pair's two barriers related by its measured gap, and were 0.45 eV off for electrons and 0.53 for holes (root mean square), with the largest misses on wide gaps. Their differences between two substrates under one metal beat predicting none, though for electrons only narrowly without the gaps of over 5 eV, but those between two metals on one substrate didn't: they were 0.44 eV off against 0.38, though 70% of those measured at 0.2 eV or more had the right sign. The works were compared with those of 62 pairs, mostly from liquid drops on ceramics or glass and then raised by 28% (the median by which the solid metals' calculated surface energies exceed their liquids' measured surface tensions), and were 0.76 J/m² too high on average, most of all on nitrides, SiC and diamond, and their differences were worse than predicting none (1.04 against 0.54 J/m²). The dipole is unchecked. Where two metals' barriers were calculated to differ by 0.65 eV or more, the measured difference was typically a third of that, so a ranking of metals is the calculation's, and may not hold in real contacts. The 25 electron barriers that were calculated at 0.6 eV or less, with 1.5 eV or more for holes, were 0.5 eV too low on average. About a fifth of the library was added after this comparison: most of its magnets, ordered alloys and semimetals, every crystal of over 24 atoms, and those with Pr, Nd or a noble gas. Eleven electron barriers with those metals, seven of them Cr's, were then 0.77 eV off, or 0.43 without Cr on BN, which was 2.2 eV too low. Three more were stopped unfinished.", "properties": {"electron barrier": {"bar": "missed, with an error in a change of substrate of 0.63 eV, against a bar of 0.40 and 1.31 for predicting no change", "least_change_taken_as_resolved": "0.65 eV"}, "hole barrier": {"bar": "missed, with an error in a change of substrate of 0.80 eV, against a bar of 0.40 and 1.71 for predicting no change", "least_change_taken_as_resolved": "0.8 eV"}}, "failed": {"a barrier's change between two metals on one substrate": "an error of 0.44 eV, against a bar of 0.40 and 0.38 for predicting no change", "work of separation": "an error in a change of 1.04 J/m², against a bar of 0.45 and 0.54 for predicting no change"}}, "known_limit": "Against measurements of liquid metals on crystals with a gap, this method's works of separation did worse than predicting no change. They are those of ideal, clean faces, and can be many times the measured ones, above all on diamond, SiC and nitrides. Our DFT code often warns that a k-mesh, which is shifted off Γ, lacks the crystal's symmetry. For 107 bulk crystals with that warning, the HSE06 gaps were within 0.1 eV of VASP's. Its effect on the slabs is untested.", "warnings": ["Nothing tests how far the two crystals would react in time, or whether this interface could be grown. Other faces, endings or oxygen contents can give very different values."], "substrate": {"formula": "CdTe", "space_group": "F-43m", "lattice_lengths_A": [6.527, 6.527, 6.527], "face": "(110)", "cells_in_the_ending": 1, "outer_planes_before_relaxing": "CdTe, CdTe at 2.3 Å", "on_the_relaxed_bare_face": "each element's outermost atom lies at a depth of 0.0 Å for Te and 0.8 Å for Cd", "hse06_gap_eV": 1.29, "r2scan_rvv10_gap_without_spin_orbit_coupling_eV": 1.17, "spin_orbit_coupling_included": true, "bare_ionisation_energy_eV": 5.45, "bare_electron_affinity_eV": 4.16}, "film": {"formula": "ZrTe", "space_group": "P-6m2", "lattice_lengths_A": [3.785, 3.785, 3.873], "face": "(10-10)", "cells_in_the_ending": 1, "outer_planes_before_relaxing": "Te, Zr at 1.1 Å", "on_the_relaxed_bare_face": "each element's outermost atom lies at a depth of 0.0 Å for Te and 1.2 Å for Zr", "note": "The lattice lengths are the unstrained crystal's, and the bare levels the strained film's.", "bare_work_function_eV": 4.7}, "fit": "6 cells of ZrTe(10-10) on 3 of CdTe(110), with [0001] along [1-1-2], in 90.4 Å² and 108 atoms; the film is strained by +3.2% and −0.4% in the plane and −1.4% along its normal", "values": {"electron_barrier_eV": 0.48, "hole_barrier_eV": 0.81, "work_of_separation_J_per_m2": 0.21, "shortest_distance_across_A": 3.82, "interface_dipole_eV": 0.06}, "standard_errors": {}, "definitions": {"electron_barrier_eV": "The substrate's conduction edge less the Fermi level.", "hole_barrier_eV": "The Fermi level less the substrate's valence edge.", "work_of_separation_J_per_m2": "The energy to part the interface into two relaxed slabs, with the film still strained.", "shortest_distance_across_A": "The shortest distance between an atom of the substrate and one of the film.", "interface_dipole_eV": "How far joining raises the film's levels against the substrate's, from where a common vacuum level puts them."}, "search": ["the learned potential PET-MAD, with D3's dispersion, relaxed 32 placings, and has a work of separation of 0.21 J/m² for this one", "CdTe ends, before relaxing and in one cell of its face, in CdTe, CdTe at 2.3 Å", "ZrTe ends, before relaxing and in one cell of its face, in Te, Zr at 1.1 Å"], "other_endings": [], "bonding": "shortest distance across 3.82 Å (Te–Te, the film's atom first); contacts within 1.17 times their covalent radii and 0.7 Å of both atoms' shortest: none", "structure": {"cell_A": [[4.615, 6.527, 0.0], [-9.23, 6.527, 0.0], [0.0, 0.0, 48.0]], "symbols": "Cd Te Cd Te Cd Te Cd Te Cd Te Cd Te Cd Te Cd Te Cd Te Cd Te Cd Te Cd Te Cd Te Cd Te Cd Te Cd Te Cd Te Cd Te Cd Te Cd Te Cd Te Cd Te Cd Te Cd Te Cd Te Cd Te Cd Te Cd Te Cd Te Cd Te Zr Te Zr Te Zr Te Zr Te Zr Te Zr Te Zr Te Zr Te Zr Te Zr Te Zr Te Zr Te Zr Te Zr Te Zr Te Zr Te Zr Te Zr Te Zr Te Zr Te Zr Te Zr Te Zr Te Zr Te", "substrate_atoms": 60, "positions_from_the_learned_potential_A": [[-2.31, 10.26, 7.39], [-4.62, 11.57, 6.58], [-4.62, 6.46, 9.0], [-2.31, 8.11, 9.13], [-2.31, 9.79, 11.39], [-4.62, 11.42, 11.39], [-4.62, 13.05, 13.7], [-2.31, 8.16, 13.7], [-2.31, 9.79, 16.01], [-4.62, 11.42, 16.01], [-4.62, 6.53, 18.31], [-2.31, 8.16, 18.31], [-2.31, 9.79, 20.62], [-4.62, 11.42, 20.62], [-4.62, 6.53, 22.93], [-2.31, 8.16, 22.93], [-2.31, 9.77, 25.25], [-4.61, 11.42, 25.22], [-4.62, 6.97, 27.01], [-2.29, 8.32, 27.63], [2.3, 3.73, 7.39], [-0.0, 5.04, 6.58], [-4.62, 12.99, 9.0], [-6.93, 8.11, 9.13], [2.31, 3.26, 11.39], [0.0, 4.9, 11.39], [0.0, 6.53, 13.7], [-6.92, 8.16, 13.7], [2.31, 3.26, 16.01], [0.0, 4.9, 16.01], [0.0, 0.0, 18.31], [-6.92, 8.16, 18.31], [-6.92, 9.79, 20.62], [0.0, 4.9, 20.62], [0.0, 0.0, 22.93], [-6.92, 8.16, 22.93], [-6.9, 9.76, 25.28], [-0.01, 4.83, 25.19], [0.04, 0.48, 27.04], [-6.88, 8.38, 27.72], [-2.31, 3.73, 7.39], [-4.62, 5.04, 6.58], [-0.0, 6.46, 9.0], [2.3, 8.11, 9.13], [-2.31, 3.26, 11.39], [-4.62, 4.9, 11.39], [-4.62, 6.53, 13.7], [2.31, 8.16, 13.7], [-2.31, 3.26, 16.01], [-4.62, 4.9, 16.01], [0.0, 6.53, 18.31], [2.31, 8.16, 18.31], [-2.31, 3.26, 20.62], [-4.62, 4.9, 20.62], [0.0, 6.53, 22.93], [2.31, 8.16, 22.93], [-2.32, 3.18, 25.32], [-4.6, 4.86, 25.21], [0.0, 6.92, 26.99], [-2.32, 1.74, 27.74], [-1.85, 5.57, 41.42], [-2.23, 8.29, 40.81], [-0.3, 4.47, 38.62], [-0.69, 7.19, 37.52], [-1.84, 5.57, 35.37], [-2.23, 8.29, 34.29], [-0.3, 4.47, 32.14], [-0.69, 7.18, 30.92], [0.46, 8.83, 41.42], [-4.54, 5.03, 40.81], [2.01, 7.74, 38.62], [-2.99, 3.93, 37.52], [0.47, 8.83, 35.37], [-4.54, 5.02, 34.29], [2.0, 7.75, 32.14], [-3.0, 3.96, 30.91], [-4.92, 7.75, 41.42], [-5.31, 10.46, 40.81], [-3.38, 6.65, 38.62], [-3.76, 9.37, 37.52], [-4.92, 7.74, 35.37], [-5.31, 10.46, 34.28], [-3.39, 6.67, 32.15], [-3.77, 9.38, 30.92], [-2.61, 11.01, 41.42], [-7.62, 7.2, 40.81], [-1.07, 9.91, 38.62], [-6.07, 6.11, 37.52], [-2.62, 11.01, 35.37], [-7.61, 7.2, 34.28], [-1.07, 9.91, 32.15], [-6.07, 6.09, 30.9], [1.23, 3.39, 41.42], [0.85, 6.11, 40.81], [-6.46, 8.83, 38.62], [2.39, 5.02, 37.52], [1.23, 3.39, 35.37], [0.85, 6.11, 34.28], [-6.46, 8.83, 32.14], [2.39, 5.03, 30.88], [3.54, 6.66, 41.42], [-1.46, 2.85, 40.81], [-4.15, 12.09, 38.62], [0.08, 1.75, 37.52], [3.54, 6.65, 35.37], [-1.46, 2.84, 34.28], [-4.15, 12.09, 32.14], [0.07, 1.75, 30.92]], "relaxed_positions_A": [[-2.31, 10.26, 7.39], [-4.62, 11.57, 6.58], [-4.62, 6.46, 9.0], [-2.31, 8.11, 9.13], [-2.31, 9.79, 11.39], [-4.62, 11.42, 11.39], [-4.62, 13.05, 13.7], [-2.31, 8.16, 13.7], [-2.31, 9.79, 16.01], [-4.62, 11.42, 16.01], [-4.62, 6.53, 18.31], [-2.31, 8.16, 18.31], [-2.31, 9.79, 20.62], [-4.62, 11.42, 20.62], [-4.62, 6.53, 22.93], [-2.31, 8.16, 22.93], [-2.31, 9.76, 25.26], [-4.6, 11.42, 25.22], [-4.61, 6.98, 26.99], [-2.27, 8.31, 27.63], [2.3, 3.73, 7.39], [-0.0, 5.04, 6.58], [-4.62, 12.99, 9.0], [-6.93, 8.11, 9.13], [2.31, 3.26, 11.39], [0.0, 4.9, 11.39], [0.0, 6.53, 13.7], [-6.92, 8.16, 13.7], [2.31, 3.26, 16.01], [0.0, 4.9, 16.01], [0.0, 0.0, 18.31], [-6.92, 8.16, 18.31], [-6.92, 9.79, 20.62], [0.0, 4.9, 20.62], [0.0, 0.0, 22.93], [-6.92, 8.16, 22.93], [-6.9, 9.75, 25.29], [-0.01, 4.81, 25.17], [0.05, 0.47, 27.03], [-6.87, 8.37, 27.72], [-2.31, 3.73, 7.39], [-4.62, 5.04, 6.58], [-0.0, 6.46, 9.0], [2.3, 8.11, 9.13], [-2.31, 3.26, 11.39], [-4.62, 4.9, 11.39], [-4.62, 6.53, 13.7], [2.31, 8.16, 13.7], [-2.31, 3.26, 16.01], [-4.62, 4.9, 16.01], [0.0, 6.53, 18.31], [2.31, 8.16, 18.31], [-2.31, 3.26, 20.62], [-4.62, 4.9, 20.62], [0.0, 6.53, 22.93], [2.31, 8.16, 22.93], [-2.33, 3.17, 25.33], [-4.6, 4.86, 25.21], [0.0, 6.92, 26.95], [-2.32, 1.71, 27.73], [-1.86, 5.58, 41.42], [-2.24, 8.3, 40.81], [-0.31, 4.48, 38.61], [-0.7, 7.2, 37.51], [-1.85, 5.57, 35.36], [-2.23, 8.29, 34.3], [-0.31, 4.48, 32.17], [-0.69, 7.19, 30.96], [0.45, 8.84, 41.42], [-4.55, 5.03, 40.81], [2.0, 7.75, 38.61], [-3.0, 3.94, 37.51], [0.46, 8.83, 35.36], [-4.54, 5.03, 34.3], [2.0, 7.75, 32.16], [-3.01, 3.97, 30.95], [-4.93, 7.75, 41.42], [-5.32, 10.47, 40.81], [-3.39, 6.66, 38.61], [-3.77, 9.38, 37.51], [-4.93, 7.75, 35.36], [-5.31, 10.46, 34.29], [-3.39, 6.66, 32.18], [-3.79, 9.38, 30.97], [-2.62, 11.02, 41.42], [-7.63, 7.21, 40.81], [-1.08, 9.92, 38.61], [-6.08, 6.11, 37.51], [-2.62, 11.01, 35.35], [-7.62, 7.2, 34.29], [-1.08, 9.92, 32.17], [-6.08, 6.09, 30.94], [1.22, 3.4, 41.42], [0.84, 6.12, 40.81], [-6.47, 8.83, 38.61], [2.38, 5.03, 37.51], [1.23, 3.39, 35.35], [0.85, 6.11, 34.29], [-6.47, 8.84, 32.16], [2.38, 5.03, 30.92], [3.53, 6.67, 41.42], [-1.47, 2.86, 40.81], [-4.16, 12.1, 38.61], [0.07, 1.76, 37.51], [3.54, 6.66, 35.36], [-1.46, 2.85, 34.29], [-4.16, 12.1, 32.17], [0.07, 1.76, 30.96]], "largest_force_eV_per_A": 0.034}, "run_times": ["structure search with the learned potential PET-MAD and D3 (108 atoms): 154 s on 16 vCPUs (AMD EPYC).", "r²SCAN+rVV10 potentials and edges of a bulk crystal in our DFT code (2 atoms): 4 s on 16 vCPUs (AMD EPYC).", "HSE06 band edges of a bulk crystal in our DFT code (2 atoms): 9 s on 16 vCPUs (AMD EPYC).", "r²SCAN+rVV10 relaxation of a slab in our DFT code, 3 runs (48 to 108 atoms): 49 to 190 s each on 16 vCPUs (AMD EPYC).", "r²SCAN+rVV10 single point of a slab in our DFT code, 3 runs (48 to 108 atoms): 66 to 307 s each on 16 vCPUs (AMD EPYC)."]}